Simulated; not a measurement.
{"reaction": "Ru(EtCp)(dmpd) + HCOOH → Ru(HCOO)(dmpd) + EtCpH", "what": "Protolysis in the gas: the HCOO of HCOOH takes the place of EtCp on Ru, and that leaves with its H.", "abbreviations": {"dmpd": "2,4-dimethylpentadienyl, C7H11", "EtCpH": "1-ethylcyclopentadiene, C7H10", "EtCp": "ethylcyclopentadienyl, C7H9", "HCOO": "formate"}, "about": "One reaction of two uncharged molecules in the gas. The first is a precursor for atomic layer or chemical vapour deposition, a fragment of one or the product of its earlier exchanges, and the other a co-reactant, etchant, by-product or radical that it may meet. Such reactions run where doses overlap, and are only analogues of those on a surface. The reaction was listed by rule, so the same pair may react faster in another way, and its molecules may never have been made. Each is taken as a monomer, though some, such as BH3 and many of Al's, dimerise. Formulas show which atoms are joined, and no multiple bonds.", "method": {"program": "PySCF 2.15.1, in Gaussian basis sets with density fitting. Elements beyond Kr have scalar-relativistic core potentials, and lighter ones no relativity.", "search": "The learned potential OrbMol-v2 searched each molecule's shapes, conformers and spins. It sought the path from random guesses with the bonds half made, and by drawing the free molecules together, and followed each saddle down on both sides. Isomers of one complex are taken to interconvert freely.", "structures": "The lowest few forms of each molecule and the lowest path's saddles were relaxed in ωB97X-D3(BJ), in def2-TZVP with def2-SVP on C and H. So were that path's intermediates, and the reactants' complex and the deepest one where the potential binds them by over 34 kJ/mol, in one whole spin. That functional also gave the harmonic vibrations (by finite differences), the dipoles, the Mayer bond orders and the Hirshfeld charges, whose free atoms are spherical, spin-restricted Hartree–Fock ones.", "energies": "Single points on those structures in def2-TZVPD, with no counterpoise correction. ωB97M-V is the main method, and each molecule has the spin that is lowest in it. Open shells are unrestricted, and so is a singlet saddle, pair's complex or molecule with a partly filled d shell, where ωB97X-D3(BJ) finds that lower. Those states were tested for stability only in that functional, from which the others start. The d⁰ molecules of Cr, Ru and Os were tested too, unless a doubt says otherwise, but are taken as open shells only where all four functionals prefer that by 8 kJ/mol or more, since exact exchange favours it. Other singlet molecules are restricted and untested. r²SCAN has no exact exchange, and usually puts barriers too low. Spin–orbit coupling is left out, but for the levels of free O, OH and halogen atoms, which are from separate first-order PBE0 runs in our DFT code.", "thermal_terms": "Ideal gases at 1 bar, of rigid rotors with unscaled harmonic vibrations, each in one conformer. The entropy of modes under about 100 cm⁻¹ is damped by Grimme's formula. All the methods share these terms.", "rates": "Transition-state theory from the free reactants over each saddle, with Eckart's tunnelling. That is in series with their meeting, as hard spheres 5 Å across, and with the products' parting, by detailed balance with such a meeting (or for a single product, with its falling apart at kT/h). They're forward rates, in the limit of high pressure, with any complex in a steady state. An error of 10 kJ/mol changes one eightfold at 300 °C. The shared entropies' error can be tenfold too, and isn't in the spread."}, "known_errors": ["Against measurements on small molecules, ωB97M-V missed three of our five marks. Its reaction enthalpies are off by 7 kJ/mol on average (8%) in 27 cases with no transition metal, which passed, and by 20 (24%) in 14 with one, which missed. Its 16 rates of abstraction are off threefold on average, which passed. Its 12 other rates are off twentyfold, and their changes between like cases by 106%, which missed. The worst are its only two of transition metals: Ti(NMe2)4 with NH3 is ten million times too slow, for no known reason, and Fe(CO)4 with H2, which changes spin, 20,000 times too fast. Its 20 activation energies are off by 7 kJ/mol (42%), which missed. In that order CCSD(T), which lacks that Ti case, is off by 6%, 16%, elevenfold, eightfold and 21%. Four more cases have no calculated rate. Nearly all the rates are of silanes and germanes, and none is of Mo, W, Ru, Rh or Ir, nor of an exchange between centres, a silylation, an addition to an oxo or a transfer of O.", "In 47 random cases with a rate, most of them small, a separate search from other random starts gave one over ten times higher in 1 (2%), by 300,000 times, and over ten times lower in 2.", "DFT refines only the potential's lowest saddle for a stage, unless that fails. "], "molecules": {"Ru(EtCp)(dmpd)": {"spin": "singlet", "reacting_bonds": ["Ru–C 2.18 Å, order 0.47; summed over that group's 5 donor atoms, 2.23"], "charges_e": ["Ru +0.34"], "dipole_D": 1.03, "symmetry_number": 1}, "HCOOH": {"spin": "singlet", "reacting_bonds": ["H–O 0.97 Å, order 0.95"], "dipole_D": 1.52, "symmetry_number": 1}, "Ru(HCOO)(dmpd)": {"spin": "singlet", "reacting_bonds": ["Ru–O 2.13 Å, order 0.41; summed over that group's 2 donor atoms, 0.79"], "charges_e": ["Ru +0.43"], "dipole_D": 2.14, "symmetry_number": 1}, "EtCpH": {"spin": "singlet", "reacting_bonds": ["H–C 1.11 Å, order 0.92"], "dipole_D": 0.76, "symmetry_number": 1}}, "reaction_enthalpy_at_298_K_kJ_mol": {"ωB97M-V": 153.7, "PW6B95-D3(BJ)": 152.3, "PBE0-D3(BJ)": 155.6, "r²SCAN-D4": 136.9, "range": "18.7 kJ/mol, 12% of their mean size", "signs": "agree"}, "of_which_zero_point_kJ_mol": -4.2, "reaction_entropy_at_298_K_J_mol_K": 32.3, "ωB97M-V_reaction_free_energy_at_1_bar_kJ_mol": {"100 °C": 141.6, "200 °C": 138.5, "300 °C": 135.3, "400 °C": 132.3}, "paths": [{"whole_spin": "singlet", "tries": 184, "path": "The lowest that one search found. A lower one may exist.", "another_search": "Those tries were in two searches, and the other's path is 0.2 powers of ten slower at 300 °C in ωB97M-V.", "stages": [{"saddle_between": "the reactants' complex and the products' complex, by descents in DFT", "imaginary_mode_cm-1": "220i", "enthalpy_over_the_free_reactants_at_298_K_kJ_mol": {"ωB97M-V": 159.1, "PW6B95-D3(BJ)": 148.9, "PBE0-D3(BJ)": 151.5, "r²SCAN-D4": 133.7, "range": "25.4 kJ/mol, 17% of their mean size", "signs": "agree"}, "of_which_zero_point_kJ_mol": -2.8, "entropy_at_298_K_J_mol_K": -167.2, "parting": ["Ru–C 2.19 Å, order 0.49; summed over that group's 5 donor atoms, 1.84", "H–O 1.85 Å, order 0.09"], "forming": ["Ru–O 3.22 Å, order 0.07; summed over that group's 2 donor atoms, 0.12", "H–C 1.14 Å, order 0.81"], "charge_on_the_first_reactants_atoms_e": 0.54, "structure_Å": "Ru 0.00 0.00 0.00; C 0.44 -1.83 0.91; H 1.17 -2.49 0.42; H -0.43 -2.37 1.28; C 1.02 -0.79 1.73; C 2.50 -0.69 2.00; H 2.73 -1.18 2.96; H 2.84 0.35 2.01; H 3.06 -1.23 1.22; C 0.16 0.24 2.16; H 0.63 1.10 2.64; C -1.21 0.45 1.74; C -1.92 -0.43 0.88; H -2.83 0.00 0.45; H -1.97 -1.51 1.02; C -1.81 1.80 2.09; H -2.02 1.80 3.18; H -2.76 1.96 1.57; H -1.11 2.62 1.86; C -2.39 2.44 -1.68; H -2.30 2.37 -0.59; H -3.42 2.76 -1.93; H -1.71 3.25 -2.00; C -2.05 1.12 -2.36; H -2.11 1.24 -3.46; H -2.80 0.35 -2.10; C -0.68 0.60 -2.03; C 0.52 1.49 -1.86; H 0.72 2.19 -2.69; C 1.61 0.51 -1.57; H 2.61 0.80 -1.26; C 1.14 -0.79 -1.76; H 1.74 -1.70 -1.67; C -0.28 -0.74 -2.04; H -0.92 -1.60 -2.24; O 2.59 2.20 0.71; C 1.77 3.13 0.86; H 2.17 4.11 1.26; O 0.53 3.11 0.63; H 0.40 2.16 -0.95"}], "lowest_complexes_found": [{"what": "the reactants' complex", "enthalpy_over_the_free_reactants_at_298_K_kJ_mol": {"ωB97M-V": -40.8, "PW6B95-D3(BJ)": -39.6, "PBE0-D3(BJ)": -40.4, "r²SCAN-D4": -40.7, "range": "1.2 kJ/mol, 3% of their mean size", "signs": "agree"}, "entropy_at_298_K_J_mol_K": -162.7, "parting": ["Ru–C 2.17 Å, order 0.49; summed over that group's 5 donor atoms, 2.28", "H–O 0.99 Å, order 0.86"], "forming": ["Ru–O 3.51 Å, order 0.00", "H–C 3.54 Å, order 0.00"], "charge_on_the_first_reactants_atoms_e": 0.07}]}], "rates": {"°C": [100, 200, 300, 400], "log10_rate_constant_cm3_per_molecule_and_s": {"ωB97M-V": [-37.5, -32.7, -29.5, -27.3], "PW6B95-D3(BJ)": [-36.1, -31.6, -28.6, -26.5], "PBE0-D3(BJ)": [-36.4, -31.9, -28.8, -26.7], "r²SCAN-D4": [-33.9, -29.9, -27.2, -25.3], "range": [3.6, 2.8, 2.3, 2.0]}, "ωB97M-V_log10_chance_per_collision": [-28.0, -23.3, -20.2, -18.0], "ωB97M-V_limited_at_300_°C_by": "a saddle", "ωB97M-V_tunnelling_factor_at_the_highest_saddle": [1.0, 1.0, 1.0, 1.0]}, "run_times": ["search over shapes, conformers and spins, with the learned potential OrbMol-v2 (35 atoms): 311 s on 16 vCPUs (AMD EPYC).", "ωB97X-D3(BJ) relaxations and vibrations, and single points in four functionals, in PySCF (35 atoms): 7,988 s on 16 vCPUs (AMD EPYC).", "search over shapes, conformers and spins, with the learned potential OrbMol-v2, 3 runs (5 to 23 atoms): 21 to 131 s each on 4 vCPUs (AMD EPYC).", "ωB97X-D3(BJ) relaxations and vibrations, and single points in four functionals, in PySCF, 2 runs (5 to 17 atoms): 63 to 633 s each on 4 vCPUs (AMD EPYC).", "ωB97X-D3(BJ) relaxations and vibrations, and single points in four functionals, in PySCF (23 atoms): 7,285 s on 8 vCPUs (AMD EPYC).", "search for a reaction's path, with the learned potential OrbMol-v2, 2 runs (40 atoms): 4,135 to 4,452 s each on 16 vCPUs (AMD EPYC).", "ωB97X-D3(BJ) saddle search and vibrations, and single points in four functionals, in PySCF, 2 runs (40 atoms): 19,856 to 33,140 s each on 16 vCPUs (AMD EPYC, Intel Xeon).", "ωB97X-D3(BJ) relaxation of a complex, its vibrations, and single points in four functionals, in PySCF, 2 runs (40 atoms): 9,997 to 14,889 s each on 16 vCPUs (AMD EPYC)."]}